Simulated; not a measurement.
{"formula": "GaNb3(PO4)6", "space_group": "R3", "property": "elastic stiffness", "method": {"name": "r²SCAN, from the stresses under strains of about 1% with the atoms relaxed, at 0 K", "program": "dft", "known_error": "In our tests of r²SCAN on semiconductors and insulators without moments, the bulk modulus was typically 6% from the measured one (167 crystals), and the shear modulus 4%, mostly too high (57)."}, "notes": ["The constants are the independent ones, in Voigt's notation, with x along a and y in the plane of a and b.", "The first three moduli are a polycrystal's, as Hill's means of Reuss's and Voigt's bounds, and they give the sound speeds and the Debye temperature. The hydrostatic bulk modulus is a single crystal's, in the limit of zero pressure. The minimum conductivity is Cahill's estimate of what vibrations alone would carry in the same solid fully disordered, at high temperature, and isn't the crystal's.", "An elastically stable crystal can still have unstable vibrations.", "The remaining notes are on the crystal's structure and ground state.", "In a wide-gap oxide of Ti, V, Nb, Ta, Mo or W, the gap in r²SCAN is typically 0 to 15% below the measured edge of absorption, by our tests."], "values": {"bulk_modulus_GPa": 68.5, "shear_modulus_GPa": 43.0, "young_modulus_GPa": 107, "poisson_ratio": 0.24, "elastically_stable": true, "elastic_constants_GPa": {"C11": 150, "C12": 32.3, "C13": 52.5, "C33": 71.5, "C44": 52.3, "C14": -9.5, "C15": 3.2}, "density_g_per_cm3": 3.21, "hydrostatic_bulk_modulus_GPa": 65.2, "bulk_modulus_bounds_GPa": [65.2, 71.7], "shear_modulus_bounds_GPa": [37.8, 48.2], "universal_anisotropy_index": 1.5, "bulk_over_shear_modulus": 1.59, "young_moduli_along_x_y_z_GPa": [109, 109, 41.2], "linear_compressibilities_along_x_y_z_per_TPa": [2.53, 2.53, 10.3], "longitudinal_sound_speed_km_per_s": 6.26, "transverse_sound_speed_km_per_s": 3.66, "mean_sound_speed_km_per_s": 4.06, "debye_temperature_K": 502, "minimum_lattice_thermal_conductivity_W_per_m_K": 1.3}, "structure": {"cell": {"a": 8.607, "c": 22.185}, "sites": [["Ga", "3a", 0, 0, 0.0011], ["Nb", "3a", 0, 0, 0.2181], ["Nb", "3a", 0, 0, 0.4997], ["Nb", "3a", 0, 0, 0.7156], ["P", "9b", 0.0045, 0.726, 0.1054], ["P", "9b", 0.0101, 0.2917, 0.6089], ["O", "9b", 0.0127, 0.1936, 0.2665], ["O", "9b", 0.0191, 0.1938, 0.552], ["O", "9b", 0.0463, 0.8364, 0.7629], ["O", "9b", 0.0541, 0.8468, 0.052], ["O", "9b", 0.1551, 0.682, 0.117], ["O", "9b", 0.1614, 0.6882, 0.8304], ["O", "9b", 0.1718, 0.465, 0.3292], ["O", "9b", 0.182, 0.4631, 0.6169]], "relaxed_in": "r²SCAN", "starting_structure": "a guess, made by putting other elements into another crystal's structure, and relaxing or resizing it with learned potentials"}, "ground_state": {"method": "r²SCAN", "program": "dft", "energy_above_hull_meV_per_atom": 0, "magnetic_order": "none"}, "run_times": {"this_property": ["r²SCAN relaxation in a fixed cell for the elastic constants, 5 runs (34 atoms, 50 k-points): from 21 s (4 steps) to 86 s (7 steps) on 16 vCPUs (AMD EPYC), summing to 5.5 min."]}}